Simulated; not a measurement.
{"subject": "The ideal tensile strength of the Σ3 (111)[1-10] symmetric tilt boundary of Mo (bcc), with Re in place of Mo", "series": ["Tensile strength of the Σ3 (111)[1-10] symmetric tilt boundary of Mo (bcc) with guests, at 5.8 atoms per nm²", "Tensile strength of grain boundaries of Mo (bcc) with Re"], "method": "Plane-wave PAW DFT in VASP 6.6.1 (our patched build, which its runs name), at 0 K, without vibrations or spin–orbit coupling. A periodic bicrystal is stretched along its boundaries' normal, with its width held at the bulk's and no shear strain, and its atoms are relaxed at each step. The strength is the highest normal stress on that path. r²SCAN, PBEsol and RPBE each have a path of their own, on their own lattice and with their own random shaking. The cell is too small for a crack or a dislocation to start locally, so this is an ideal strength, far above a real one. The cell has 30 sites, is 4.5 Å across at its narrowest, and has two equivalent boundaries about 14 Å apart. Their starting form was proposed by a search on potentials, relaxed by DFT in our DFT code, and scaled to VASP's lattice. Strains count from that clean cell's height. Each boundary has one Re atom for every 0.17 nm², started at the site that was lowest for it in a wider cell, though another may be lower at this coverage. Whether so much would gather there isn't tested. A large guest's path starts compressed, and that of a small one on a site may start stretched. The clean boundary is pulled in the same cell, which may be wider than its smallest repeat, and so weaker. The steps are of 3% strain, until the stress has fallen by a fifth, or for three steps after its highest. Two more, of 1.5% and 0.75%, then start from the highest point so far. Each step's start is shaken by 0.02 Å, and relaxed without symmetry, by an optimiser of ours, to 0.008 eV/Å, or until its stress is 30% under the highest. So a stress that is marked as not fully relaxed shows only where we stopped, and might have fallen to nothing. No test for saddles follows, and the highest point usually lies slightly past an instability. The datasets are Mo_sv and Re, the cutoff is 450 eV, and the Gaussian smearing is 0.15 eV. The bicrystal's mesh is 7×7×1. Stresses are corrected for the basis's own (Pulay) stress, which was found from the bulk's energies, and is +0.2 GPa in r²SCAN. The k-points that are listed for the lattice's runs are counted before the crystal's symmetry reduced them. The paths have no spin. r²SCAN's highest point is also solved from a start with parallel moments on its transition metals, though a rough first run in PBEsol can remove weak ones.", "known_errors": "In our tests, other shaking and a finer k-mesh changed 15 strengths of six boundaries by a median 2%, but one by over 10% (Cu with Bi), and moved Cu's stresses before the peak by up to 9% of its strength, and Al's by about 5%. Merely rerunning an Ir boundary that rearranges changed its strength by up to 12%. Doubling the cell's narrow side lowered the strength of Mo's Σ5 (310) by 11%, and made the Σ3 (111) of Mo and W give way sooner too, but didn't change that of NiAl's Σ5 (310). A second code, our DFT code, with the unstretched cell's height and shear relaxed, gave seven r²SCAN strengths from 5% lower to 0.5% higher. ", "lab_check": "This sort passed its lab check, of the sign of a guest's effect in metals, but with no margin. By the median of two or three boundaries, r²SCAN had the right sign for 36 of 37 pairs of guest and metal that mechanical tests find embrittled, and for 4 of 6 that they find strengthened. Three of those six changes are within 2% of zero, and it wrongly has Th weaken Ir by about 30%. Two more pairs had too few values. Most of the measurements are loose, and the strengths' sizes are unchecked.", "the_clean_boundary": {"strain_percent_and_stress_GPa": {"r²SCAN": [[0.0, -0.2], [3.0, 8.7], [6.0, 16.4], [9.0, 22.6], [12.0, 27.7], [15.0, 31.9], [18.0, 35.0], [21.0, 37.6], [21.75, 38.1], [22.5, 25.2, "not fully relaxed"], [24.0, 24.1, "not fully relaxed"]], "PBEsol": [[0.0, -0.6], [3.0, 9.4], [6.0, 17.3], [9.0, 23.7], [12.0, 28.9], [15.0, 33.1], [18.0, 36.3], [21.0, 38.6], [22.5, 39.5], [23.25, 27.5, "not fully relaxed"], [24.0, 25.2, "not fully relaxed"]], "RPBE": [[0.0, -0.8], [3.0, 7.9], [6.0, 15.0], [9.0, 20.7], [12.0, 25.3], [15.0, 29.1], [18.0, 31.9], [21.0, 33.9], [21.75, 22.1, "not fully relaxed"], [22.5, 23.5, "not fully relaxed"], [24.0, 22.9, "not fully relaxed"]]}, "strength_GPa": {"r²SCAN": 38.1, "PBEsol": 39.5, "RPBE": 33.9}, "r²SCAN_at_the_highest_stress": {"mean_sideways_stress_GPa": 26.0, "shear_stress_on_the_plane_GPa": 0.0}, "r²SCAN_structures": {"most_stretched_bond": {"atoms": "Mo–Mo", "length_A": {"at_0_percent": 2.86, "at_the_highest_stress": 3.7}, "its_nearer_atom_from_a_boundary_A": 0.0}, "roomiest_hole": {"at_0_percent": {"radius_to_the_nearest_nucleus_A": 2.1, "that_atom's_first_distance_from_a_boundary_A": 2}, "at_the_highest_stress": {"radius_to_the_nearest_nucleus_A": 2.5, "that_atom's_first_distance_from_a_boundary_A": 0}, "at_24_percent_not_fully_relaxed": {"radius_to_the_nearest_nucleus_A": 3.3, "that_atom's_first_distance_from_a_boundary_A": 0}}, "largest_sideways_slip_between_neighbours_A": {"at_the_highest_stress": 0.3, "at_24_percent_not_fully_relaxed": 0.3}}}, "the_boundary_with_Re": {"strain_percent_and_stress_GPa": {"r²SCAN": [[0.0, 0.1], [3.0, 9.8], [6.0, 18.0], [9.0, 24.5], [12.0, 29.6], [15.0, 33.6], [18.0, 36.6], [19.5, 37.7], [20.25, 25.8, "not fully relaxed"], [21.0, 24.2, "not fully relaxed"]], "PBEsol": [[0.0, -0.2], [3.0, 10.2], [6.0, 18.7], [9.0, 25.4], [12.0, 30.8], [15.0, 34.9], [18.0, 37.7], [18.75, 24.0, "not fully relaxed"], [19.5, 24.2, "not fully relaxed"], [21.0, 26.2, "not fully relaxed"]], "RPBE": [[0.0, -0.2], [3.0, 8.9], [6.0, 16.5], [9.0, 22.4], [12.0, 27.1], [15.0, 30.7], [18.0, 33.2], [18.75, 21.0, "not fully relaxed"], [19.5, 20.1, "not fully relaxed"], [21.0, 22.8, "not fully relaxed"]]}, "strength_GPa": {"r²SCAN": 37.7, "PBEsol": 37.7, "RPBE": 33.2}, "r²SCAN_at_the_highest_stress": {"mean_sideways_stress_GPa": 25.9, "shear_stress_on_the_plane_GPa": 0.0}, "r²SCAN_structures": {"most_stretched_bond": {"atoms": "Mo–Mo", "length_A": {"at_0_percent": 2.84, "at_the_highest_stress": 3.69}, "its_nearer_atom_from_a_boundary_A": 0.0}, "roomiest_hole": {"at_0_percent": {"radius_to_the_nearest_nucleus_A": 2.1, "that_atom's_first_distance_from_a_boundary_A": 2}, "at_the_highest_stress": {"radius_to_the_nearest_nucleus_A": 2.5, "that_atom's_first_distance_from_a_boundary_A": 2}, "at_21_percent_not_fully_relaxed": {"radius_to_the_nearest_nucleus_A": 2.9, "that_atom's_first_distance_from_a_boundary_A": 0}}, "largest_sideways_slip_between_neighbours_A": {"at_the_highest_stress": 0.0, "at_21_percent_not_fully_relaxed": 0.2}}}, "result": {"strength_GPa": {"r²SCAN": 37.7, "PBEsol": 37.7, "RPBE": 33.2}, "change_from_the_clean_boundary_percent": {"r²SCAN": -0.9, "PBEsol": -4.6, "RPBE": -2.0}, "agreement": "The methods span 12% of the highest strength. In r²SCAN, PBEsol and RPBE it's within 10% of the clean boundary, which is too close to tell."}, "structure": {"about": "The bicrystal at its highest stress, relaxed in r²SCAN, in Cartesian Å. Its boundaries began near 0.5 and 0.0 of its height.", "cell": [[4.462, 0.0, 0.0], [2.231, 3.864, 0.0], [0.0, 0.0, 33.281]], "atoms": ["Mo 3.35 1.93 33.44", "Mo 5.58 3.22 2.45", "Mo 3.35 1.93 3.52", "Mo 1.12 0.64 4.55", "Mo 5.58 3.22 5.62", "Mo 3.35 1.93 6.68", "Mo 1.12 0.64 7.77", "Mo 5.58 3.22 8.83", "Mo 3.35 1.93 9.91", "Mo 1.12 0.64 10.98", "Mo 5.58 3.22 12.05", "Mo 3.35 1.93 13.12", "Mo 1.12 0.64 14.16", "Mo 5.58 3.22 15.37", "Mo 3.34 1.93 16.81", "Mo 1.12 0.64 19.10", "Mo 3.35 1.93 20.17", "Mo 5.58 3.22 21.20", "Mo 1.12 0.64 22.26", "Mo 3.35 1.93 23.33", "Mo 5.58 3.22 24.41", "Mo 1.12 0.64 25.48", "Mo 3.35 1.93 26.56", "Mo 5.58 3.22 27.62", "Mo 1.12 0.64 28.69", "Mo 3.35 1.93 29.76", "Mo 5.58 3.22 30.80", "Mo 1.12 0.64 32.02", "Re 5.58 3.22 18.09", "Re 1.12 0.64 1.45"]}, "run_times": ["r²SCAN stresses of the perfect crystal, for its lattice, in VASP (1 atoms): 109 s on 16 vCPUs (AMD EPYC).", "PBEsol stresses of the perfect crystal, for its lattice, in VASP (1 atoms): 48 s on 16 vCPUs (AMD EPYC).", "RPBE stresses of the perfect crystal, for its lattice, in VASP (1 atoms): 51 s on 16 vCPUs (AMD EPYC).", "r²SCAN relaxation in VASP, 21 runs (30 atoms): 820 to 5,668 s each on 32 vCPUs (AMD EPYC, Intel Xeon).", "r²SCAN single point from other starting moments in VASP, 2 runs (30 atoms): 820 to 1,262 s each on 32 vCPUs (AMD EPYC).", "PBEsol relaxation in VASP, 21 runs (30 atoms): 503 to 2,017 s each on 32 vCPUs (AMD EPYC, Intel Xeon).", "RPBE relaxation in VASP, 21 runs (30 atoms): 385 to 2,738 s each on 32 vCPUs (AMD EPYC, Intel Xeon)."]}